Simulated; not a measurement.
{"formula": "Cs2CuAsO4", "space_group": "P2_1/m", "property": "band gap", "method": {"name": "HSE06, without phonons or spin–orbit coupling, but for the values that name the coupling", "program": "dft", "known_error": "In our tests on 80 compounds of Cu or Ag, HSE06 missed the measured gap by 0.35 eV on average, and was usually too narrow."}, "values": {"band_gap_eV": 3.73, "gap_type": "direct", "valence_top_at": "Γ", "conduction_bottom_at": "Γ", "least_direct_gap_eV": 3.73, "band_gap_with_spin_orbit_eV": 3.72}, "structure": {"cell": {"a": 6.471, "b": 6.252, "c": 8.51, "beta": 100.05}, "sites": [["Cs", "2e", 0.199, 0.25, 0.5217], ["Cs", "2e", 0.5579, 0.25, 0.1725], ["Cu", "2a", 0, 0, 0], ["As", "2e", 0.7545, 0.25, 0.7304], ["O", "2e", 0.5407, 0.25, 0.8165], ["O", "2e", 0.7015, 0.25, 0.5304], ["O", "4f", 0.0943, 0.5256, 0.2133]], "relaxed_in": "r²SCAN", "starting_structure": "a guess, made by putting other elements into another crystal's structure, and relaxing or resizing it with learned potentials"}, "ground_state": {"method": "r²SCAN", "program": "dft", "energy_above_hull_meV_per_atom": 0, "band_gap_eV": 2.61, "magnetic_order": "none"}, "notes_on_the_results": {"notes": ["The gap with spin–orbit coupling is HSE06's, less the 0.01 eV that the coupling takes from the gap in r²SCAN on this structure."]}, "run_times": {"this_property": ["HSE06 single point with band energies (16 atoms, 30 k-points, bands at 3 k-points): 25 s on 16 vCPUs (Intel Xeon).", "r²SCAN+SOC single point with band energies (16 atoms, 30 k-points, with a search for the band edges over many further k-points): 23 s on 16 vCPUs (Intel Xeon).", "Together these used 13 vCPU-minutes.", "Of these, the runs added for a study of the band edges with spin–orbit coupling (methods run: r²SCAN+SOC) used 6.1 vCPU-minutes.", "A calculation may also rest on runs that weren't added for it."]}}